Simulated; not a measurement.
{"series": "Ordered monolayers: R = pentafluorophenyl; bare rutile SnO₂(110); 3.11 molecules per nm²", "what_changes": "the head", "about": "These values are gathered from the members' own records, and the series may have further members that aren't given here. A pair of members is compared in the methods that have both. The methods disagree on it if two put it in opposite orders, each by more than any stated margin, and it's otherwise too close to tell if one is within that margin. Signs are counted likewise. A percentage is null where the mean size is within the margin. Agreement between methods doesn't show that they're right.", "quantities": [{"quantity": "the energy of the equation, per molecule, in eV", "methods_and_checks": ["Plane-wave PAW DFT in VASP 6.6.1, at 0 K with no vibrations. rev-vdW-DF2 relaxed the structures, and r²SCAN+rVV10, optB88-vdW and BEEF-vdW are single points on those. These calculations missed our marks against measured monolayers, as their changes of work function are off by 69 to 87%, mostly too negative, and their energies are unchecked. A second, harder search of 55 random layers found a packing over 0.1 eV lower for 3 of them, by up to 0.3 eV (16%). It moved their changes of work function, which depend strongly on the packing, by about 0.14 eV (12%) on average, and by up to 1.6 eV."], "members": [{"member": "R–COOH → RCOO* + H*", "rev-vdW-DF2": -2.68, "r²SCAN+rVV10": -3.08, "optB88-vdW": -2.95, "BEEF-vdW": -2.4}, {"member": "R–PO(OH)₂ → RPO₃H* + H*", "note": "Protons moved as it relaxed. In each cell the molecules have given 3 to the face, where by the equation they give 2. The values are of the relaxed structure.", "rev-vdW-DF2": -3.49, "r²SCAN+rVV10": -4.01, "optB88-vdW": -3.81, "BEEF-vdW": -2.98}, {"member": "R–SH → RS* + H*", "rev-vdW-DF2": -1.98, "r²SCAN+rVV10": -2.35, "optB88-vdW": -2.22, "BEEF-vdW": -1.64}], "agreement": {"margin": 0.1, "all methods": {"on_each_member's_sign": {"agree": 3, "disagree": 0}, "on_each_pair's_order": {"agree": 3, "disagree": 0}}, "r²SCAN+rVV10 against rev-vdW-DF2": {"on_each_member's_sign": {"agree": 3, "disagree": 0}, "on_each_pair's_order": {"agree": 3, "disagree": 0}, "mean_difference": -0.43, "mean_absolute_difference_as_percent_of_the_mean_size": 15.8, "mean_absolute_difference_in_changes_between_members_as_percent_of_their_mean_size": 9.9}, "optB88-vdW against rev-vdW-DF2": {"on_each_member's_sign": {"agree": 3, "disagree": 0}, "on_each_pair's_order": {"agree": 3, "disagree": 0}, "mean_difference": -0.277, "mean_absolute_difference_as_percent_of_the_mean_size": 10.2, "mean_absolute_difference_in_changes_between_members_as_percent_of_their_mean_size": 5.3}, "BEEF-vdW against rev-vdW-DF2": {"on_each_member's_sign": {"agree": 3, "disagree": 0}, "on_each_pair's_order": {"agree": 3, "disagree": 0}, "mean_difference": 0.377, "mean_absolute_difference_as_percent_of_the_mean_size": 13.9, "mean_absolute_difference_in_changes_between_members_as_percent_of_their_mean_size": 15.2}}}, {"quantity": "the change of work function, in eV", "methods_and_checks": ["Plane-wave PAW DFT in VASP 6.6.1, at 0 K with no vibrations. rev-vdW-DF2 relaxed the structures, and r²SCAN+rVV10, optB88-vdW and BEEF-vdW are single points on those. These calculations missed our marks against measured monolayers, as their changes of work function are off by 69 to 87%, mostly too negative, and their energies are unchecked. A second, harder search of 55 random layers found a packing over 0.1 eV lower for 3 of them, by up to 0.3 eV (16%). It moved their changes of work function, which depend strongly on the packing, by about 0.14 eV (12%) on average, and by up to 1.6 eV."], "members": [{"member": "R–COOH → RCOO* + H*", "rev-vdW-DF2": -0.64, "r²SCAN+rVV10": -0.71, "optB88-vdW": -0.63, "BEEF-vdW": -0.54}, {"member": "R–PO(OH)₂ → RPO₃H* + H*", "note": "Protons moved as it relaxed. In each cell the molecules have given 3 to the face, where by the equation they give 2. The values are of the relaxed structure.", "rev-vdW-DF2": -0.09, "r²SCAN+rVV10": -0.13, "optB88-vdW": -0.07, "BEEF-vdW": 0.02}, {"member": "R–SH → RS* + H*", "rev-vdW-DF2": -0.22, "r²SCAN+rVV10": -0.18, "optB88-vdW": -0.21, "BEEF-vdW": -0.11}], "agreement": {"margin": 0.3, "all methods": {"on_each_member's_sign": {"agree": 1, "disagree": 0, "too_close_to_tell": 2}, "on_each_pair's_order": {"agree": 2, "disagree": 0, "too_close_to_tell": 1}}, "r²SCAN+rVV10 against rev-vdW-DF2": {"on_each_member's_sign": {"agree": 1, "disagree": 0, "too_close_to_tell": 2}, "on_each_pair's_order": {"agree": 2, "disagree": 0, "too_close_to_tell": 1}, "mean_difference": -0.0233, "mean_absolute_difference_as_percent_of_the_mean_size": 15.8, "mean_absolute_difference_in_changes_between_members_as_percent_of_their_mean_size": 20.0}, "optB88-vdW against rev-vdW-DF2": {"on_each_member's_sign": {"agree": 1, "disagree": 0, "too_close_to_tell": 2}, "on_each_pair's_order": {"agree": 2, "disagree": 0, "too_close_to_tell": 1}, "mean_difference": 0.0133, "mean_absolute_difference_as_percent_of_the_mean_size": 4.2, "mean_absolute_difference_in_changes_between_members_as_percent_of_their_mean_size": 1.8}, "BEEF-vdW against rev-vdW-DF2": {"on_each_member's_sign": {"agree": 1, "disagree": 0, "too_close_to_tell": 2}, "on_each_pair's_order": {"agree": 2, "disagree": 0, "too_close_to_tell": 1}, "mean_difference": 0.107, "mean_absolute_difference_as_percent_of_the_mean_size": 33.7, "mean_absolute_difference_in_changes_between_members_as_percent_of_their_mean_size": 1.8}}}]}